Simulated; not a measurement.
{"material": "Pm-3n V₃Sb(110) on F-43m CdSe(110)", "family": "metals on semiconductors and insulators", "design": {"substrate": "CdSe F-43m", "film": "V3Sb", "fit": 1}, "method": "One abrupt interface between two stoichiometric slabs in vacuum, at 0 K, with the film strained to the substrate. Indices are on the axes of each space group's standard setting. Each crystal was relaxed beforehand in r²SCAN+rVV10 in VASP. The learned potential PET-MAD ranked its faces and endings, and with D3 chose the arrangement, and but for magnetic metals and some other magnets set the film's thinning and inner displacements and each slab's far face, which DFT holds as they are. r²SCAN+rVV10 in our DFT code (PAW, 480 eV, dipole correction) relaxed up to 6 Å on each side of the interface, and the same atoms of each slab alone, for up to three pairs of endings. The values are those of the pair with the highest work of separation less the cost of its two cuts, which is the potential's less what the bare slabs gain in DFT. Band edges are those of the unstrained bulk crystals in HSE06, plus any spin–orbit shift from r²SCAN in VASP, lined up by the atoms' potentials in each slab's middle, and followed to the interface along any field there.", "check_against_measurements": {"summary": "The barriers were compared with published measurements on 249 pairs, whatever face was measured and with a pair's two barriers related by its measured gap, and were 0.45 eV off for electrons and 0.53 for holes (root mean square), with the largest misses on wide gaps. Their differences between two substrates under one metal beat predicting none, though for electrons only narrowly without the gaps of over 5 eV, but those between two metals on one substrate didn't: they were 0.44 eV off against 0.38, though 70% of those measured at 0.2 eV or more had the right sign. The works were compared with those of 62 pairs, mostly from liquid drops on ceramics or glass and then raised by 28% (the median by which the solid metals' calculated surface energies exceed their liquids' measured surface tensions), and were 0.76 J/m² too high on average, most of all on nitrides, SiC and diamond, and their differences were worse than predicting none (1.04 against 0.54 J/m²). The dipole is unchecked. Where two metals' barriers were calculated to differ by 0.65 eV or more, the measured difference was typically a third of that, so a ranking of metals is the calculation's, and may not hold in real contacts. The 25 electron barriers that were calculated at 0.6 eV or less, with 1.5 eV or more for holes, were 0.5 eV too low on average. About a fifth of the library was added after this comparison: most of its magnets, ordered alloys and semimetals, every crystal of over 24 atoms, and those with Pr, Nd or a noble gas. Eleven electron barriers with those metals, seven of them Cr's, were then 0.77 eV off, or 0.43 without Cr on BN, which was 2.2 eV too low. Three more were stopped unfinished.", "properties": {"electron barrier": {"bar": "missed, with an error in a change of substrate of 0.63 eV, against a bar of 0.40 and 1.31 for predicting no change", "least_change_taken_as_resolved": "0.65 eV"}, "hole barrier": {"bar": "missed, with an error in a change of substrate of 0.80 eV, against a bar of 0.40 and 1.71 for predicting no change", "least_change_taken_as_resolved": "0.8 eV"}}, "failed": {"a barrier's change between two metals on one substrate": "an error of 0.44 eV, against a bar of 0.40 and 0.38 for predicting no change", "work of separation": "an error in a change of 1.04 J/m², against a bar of 0.45 and 0.54 for predicting no change"}}, "known_limit": "Against measurements of liquid metals on crystals with a gap, this method's works of separation did worse than predicting no change. They are those of ideal, clean faces, and can be many times the measured ones, above all on diamond, SiC and nitrides. Our DFT code often warns that a k-mesh, which is shifted off Γ, lacks the crystal's symmetry. For 107 bulk crystals with that warning, the HSE06 gaps were within 0.1 eV of VASP's. Its effect on the slabs is untested.", "warnings": ["Nothing tests how far the two crystals would react in time, or whether this interface could be grown. Other faces, endings or oxygen contents can give very different values."], "caution": "Some of these results are doubtful; see the notes after them.", "substrate": {"formula": "CdSe", "space_group": "F-43m", "lattice_lengths_A": [6.111, 6.111, 6.111], "face": "(110)", "cells_in_the_ending": 1, "outer_planes_before_relaxing": "CdSe, CdSe at 2.2 Å", "on_the_relaxed_bare_face": "each element's outermost atom lies at a depth of 0.0 Å for Se and 0.7 Å for Cd", "hse06_gap_eV": 1.39, "r2scan_rvv10_gap_without_spin_orbit_coupling_eV": 1.01, "spin_orbit_coupling_included": true, "bare_ionisation_energy_eV": 6.18, "bare_electron_affinity_eV": 4.79}, "film": {"formula": "V3Sb", "space_group": "Pm-3n", "lattice_lengths_A": [4.899, 4.899, 4.899], "face": "(110)", "cells_in_the_ending": 1, "outer_planes_before_relaxing": "V₂, V₂ at 0.9 Å, V₂ at 1.7 Å, Sb₂ at 2.6 Å", "on_the_relaxed_bare_face": "each element's outermost atom lies at a depth of 0.0 Å for V and 2.5 Å for Sb", "note": "The lattice lengths are the unstrained crystal's, and the bare levels the strained film's.", "bare_work_function_eV": 3.84}, "fit": "3 cells of V₃Sb(110) on 4 of CdSe(110), with [1-11] along [1-10], in 105.6 Å² and 184 atoms; the film is strained by +1.9% and +1.9% in the plane and −1.1% along its normal", "values": {"electron_barrier_eV": -0.24, "hole_barrier_eV": 1.63, "work_of_separation_J_per_m2": 2.75, "shortest_distance_across_A": 2.4, "interface_dipole_eV": -0.71}, "standard_errors": {"electron_barrier_eV": 0.24, "hole_barrier_eV": 0.24, "interface_dipole_eV": 0.24}, "definitions": {"electron_barrier_eV": "The substrate's conduction edge less the Fermi level.", "hole_barrier_eV": "The Fermi level less the substrate's valence edge.", "work_of_separation_J_per_m2": "The energy to part the interface into two relaxed slabs, with the film still strained.", "shortest_distance_across_A": "The shortest distance between an atom of the substrate and one of the film.", "interface_dipole_eV": "How far joining raises the film's levels against the substrate's, from where a common vacuum level puts them.", "standard_errors": "Rough allowances for tied endings, a field in a slab, charge in r²SCAN's bands or a semimetal's gap on the k-mesh. They aren't statistical, and leave out the method's own error."}, "search": ["the learned potential PET-MAD, with D3's dispersion, relaxed 32 placings of 3 pairs of endings, and has a work of separation of 2.90 J/m² for this one", "CdSe ends, before relaxing and in one cell of its face, in CdSe, CdSe at 2.2 Å", "V₃Sb ends, before relaxing and in one cell of its face, in V₂, V₂ at 0.9 Å, V₂ at 1.7 Å, Sb₂ at 2.6 Å"], "other_endings": ["in the same DFT with V₃Sb ending in Sb, V₂ at 0.9 Å, V₂ at 1.7 Å, V₂ at 2.6 Å (the cut goes through a plane of Sb₂, and leaves it partly filled, with Sb), which ranks 1.26 J/m² behind: electron barrier 0.02 eV, hole barrier 1.38 eV, dipole −0.36 eV and work of separation 1.51 J/m², with a bare work function of 4.45 eV for V₃Sb and V–Se nearest across (its joined cell's furthest atom, of Se, moved 2.81 Å; less sure, for charge in r²SCAN's own bands, a rearranged joined cell and the start of a reaction or of mixing)"], "bonding": "shortest distance across 2.40 Å (V–Se, the film's atom first); contacts within 1.17 times their covalent radii and 0.7 Å of both atoms' shortest: V–Se 18.9 per nm² at 2.40–3.10 Å, V–Cd 22.7 per nm² at 2.71–3.16 Å", "structure": {"cell_A": [[8.642, 0.0, 0.0], [0.0, 12.222, 0.0], [0.0, 0.0, 50.4]], "symbols": "Cd Se Cd Se Cd Se Cd Se Cd Se Cd Se Cd Se Cd Se Cd Se Cd Se Cd Se Cd Se Cd Se Cd Se Cd Se Cd Se Cd Se Cd Se Cd Se Cd Se Cd Se Cd Se Cd Se Cd Se Cd Se Cd Se Cd Se Cd Se Cd Se Cd Se Cd Se Cd Se Cd Se Cd Se Cd Se Cd Se Cd Se Cd Se Cd Se Cd Se Cd Se Cd Se Cd Se Cd Se Sb Sb V V V V V V Sb Sb V V V V V V Sb Sb V V V V V V Sb Sb V V V V V V Sb Sb V V V V V V Sb Sb V V V V V V Sb Sb V V V V V V Sb Sb V V V V V V Sb Sb V V V V V V Sb Sb V V V V V V Sb Sb V V V V V V Sb Sb V V V V V V", "substrate_atoms": 88, "positions_from_the_learned_potential_A": [[0.0, 0.48, 8.16], [2.17, 1.69, 7.43], [2.17, 3.07, 9.66], [0.0, 4.6, 9.82], [0.01, 0.04, 11.98], [2.16, 1.57, 11.89], [2.16, 3.06, 14.09], [0.0, 4.58, 14.09], [0.0, 0.0, 16.25], [2.16, 1.53, 16.25], [2.16, 3.06, 18.41], [0.0, 4.58, 18.41], [0.0, 0.0, 20.57], [2.16, 1.53, 20.57], [2.16, 3.06, 22.73], [0.0, 4.58, 22.73], [0.01, 0.05, 24.84], [2.23, 1.48, 24.84], [2.35, 3.04, 26.84], [0.34, 4.61, 27.31], [8.52, 10.88, 29.17], [2.99, 2.24, 29.56], [0.0, 6.59, 8.16], [2.17, 7.8, 7.43], [2.17, 9.18, 9.66], [0.0, 10.71, 9.82], [0.01, 6.15, 11.98], [2.16, 7.68, 11.89], [2.16, 9.17, 14.09], [0.0, 10.69, 14.09], [0.0, 6.11, 16.25], [2.16, 7.64, 16.25], [2.16, 9.17, 18.41], [0.0, 10.69, 18.41], [0.0, 6.11, 20.57], [2.16, 7.64, 20.57], [2.16, 9.17, 22.73], [0.0, 10.69, 22.73], [8.56, 6.08, 24.94], [2.12, 7.52, 24.84], [1.76, 9.63, 26.31], [8.01, 10.52, 26.65], [1.8, 6.24, 29.18], [2.17, 9.27, 29.04], [4.33, 0.48, 8.16], [6.49, 1.69, 7.43], [6.49, 3.07, 9.66], [4.32, 4.6, 9.82], [4.33, 0.04, 11.98], [6.49, 1.57, 11.89], [6.48, 3.06, 14.09], [4.32, 4.58, 14.09], [4.32, 0.0, 16.25], [6.48, 1.53, 16.25], [6.48, 3.06, 18.41], [4.32, 4.58, 18.41], [4.32, 0.0, 20.57], [6.48, 1.53, 20.57], [6.48, 3.06, 22.73], [4.32, 4.58, 22.73], [4.54, 0.18, 24.68], [6.61, 1.71, 24.96], [6.66, 3.39, 26.94], [4.42, 4.67, 27.3], [4.52, 10.93, 29.23], [7.17, 2.42, 29.57], [4.33, 6.59, 8.16], [6.49, 7.8, 7.43], [6.49, 9.18, 9.66], [4.32, 10.71, 9.82], [4.33, 6.15, 11.98], [6.49, 7.68, 11.89], [6.48, 9.17, 14.09], [4.32, 10.69, 14.09], [4.32, 6.11, 16.25], [6.48, 7.64, 16.25], [6.48, 9.17, 18.41], [4.32, 10.69, 18.41], [4.32, 6.11, 20.57], [6.48, 7.64, 20.57], [6.48, 9.17, 22.73], [4.32, 10.69, 22.73], [4.35, 6.06, 24.91], [6.42, 7.63, 25.03], [5.62, 8.71, 27.4], [4.08, 10.8, 26.64], [5.75, 6.24, 29.22], [8.11, 7.64, 28.94], [1.5, 6.46, 42.97], [5.81, 6.47, 42.97], [7.99, 4.93, 42.1], [5.09, 3.93, 42.1], [3.66, 6.46, 41.21], [5.1, 8.5, 41.21], [6.59, 5.92, 40.43], [6.49, 2.94, 40.42], [4.38, 4.42, 39.54], [2.94, 8.5, 39.54], [5.08, 6.99, 38.74], [2.24, 5.94, 38.74], [6.54, 4.43, 37.86], [7.98, 6.46, 37.86], [3.67, 7.98, 36.98], [3.65, 4.94, 36.98], [1.5, 6.46, 36.15], [5.82, 6.46, 36.15], [7.98, 4.94, 35.34], [5.12, 3.91, 35.35], [3.66, 6.47, 34.46], [5.1, 8.5, 34.45], [6.58, 5.94, 33.56], [6.52, 2.93, 33.6], [4.37, 4.43, 32.8], [2.95, 8.47, 32.73], [5.14, 6.95, 31.86], [2.29, 5.89, 31.82], [6.57, 4.34, 31.2], [7.99, 6.41, 31.12], [3.95, 8.17, 30.23], [3.76, 4.57, 30.2], [4.38, 10.53, 42.97], [0.05, 10.54, 42.97], [2.23, 9.0, 42.1], [7.97, 8.0, 42.1], [6.54, 10.54, 41.21], [7.98, 0.35, 41.21], [0.83, 9.99, 40.43], [0.73, 7.01, 40.42], [7.26, 8.5, 39.54], [5.82, 0.35, 39.54], [7.96, 11.06, 38.74], [5.12, 10.01, 38.74], [0.78, 8.5, 37.86], [2.22, 10.54, 37.86], [6.55, 12.06, 36.98], [6.54, 9.01, 36.98], [4.38, 10.54, 36.15], [0.06, 10.54, 36.15], [2.21, 9.01, 35.31], [8.0, 7.98, 35.32], [6.55, 10.52, 34.48], [7.98, 0.35, 34.49], [0.8, 10.01, 33.54], [0.78, 6.98, 33.53], [7.26, 8.51, 32.75], [5.8, 0.34, 32.87], [7.92, 11.11, 31.84], [5.09, 10.04, 31.84], [0.77, 8.49, 31.05], [2.21, 10.6, 31.15], [6.57, 0.15, 30.37], [6.42, 8.87, 30.23], [7.27, 2.39, 42.97], [2.93, 2.4, 42.97], [5.11, 0.85, 42.1], [2.21, 12.08, 42.1], [0.78, 2.39, 41.21], [2.22, 4.43, 41.21], [3.71, 1.84, 40.43], [3.61, 11.08, 40.42], [1.5, 0.35, 39.54], [0.06, 4.43, 39.54], [2.2, 2.91, 38.74], [8.0, 1.87, 38.74], [3.66, 0.35, 37.86], [5.1, 2.39, 37.86], [0.79, 3.91, 36.98], [0.77, 0.86, 36.98], [7.26, 2.39, 36.15], [2.94, 2.39, 36.15], [5.08, 0.88, 35.38], [2.23, 12.05, 35.35], [0.78, 2.4, 34.49], [2.22, 4.43, 34.47], [3.66, 1.87, 33.59], [3.61, 11.04, 33.57], [1.46, 0.37, 32.82], [0.11, 4.41, 32.77], [2.19, 2.93, 31.86], [7.98, 1.85, 31.92], [3.62, 0.43, 31.23], [5.09, 2.38, 31.15], [0.65, 3.72, 30.16], [0.82, 1.13, 30.3]], "relaxed_positions_A": [[0.0, 0.48, 8.16], [2.17, 1.69, 7.43], [2.17, 3.07, 9.66], [0.0, 4.6, 9.82], [0.01, 0.04, 11.98], [2.16, 1.57, 11.89], [2.16, 3.06, 14.09], [0.0, 4.58, 14.09], [0.0, 0.0, 16.25], [2.16, 1.53, 16.25], [2.16, 3.06, 18.41], [0.0, 4.58, 18.41], [0.0, 0.0, 20.57], [2.16, 1.53, 20.57], [2.16, 3.06, 22.73], [0.0, 4.58, 22.73], [0.03, 0.06, 24.87], [2.22, 1.52, 24.86], [2.38, 3.07, 26.92], [0.32, 4.6, 27.33], [8.45, 10.8, 29.18], [2.87, 2.25, 29.66], [0.0, 6.59, 8.16], [2.17, 7.8, 7.43], [2.17, 9.18, 9.66], [0.0, 10.71, 9.82], [0.01, 6.15, 11.98], [2.16, 7.68, 11.89], [2.16, 9.17, 14.09], [0.0, 10.69, 14.09], [0.0, 6.11, 16.25], [2.16, 7.64, 16.25], [2.16, 9.17, 18.41], [0.0, 10.69, 18.41], [0.0, 6.11, 20.57], [2.16, 7.64, 20.57], [2.16, 9.17, 22.73], [0.0, 10.69, 22.73], [8.57, 6.05, 24.99], [2.13, 7.5, 24.82], [1.82, 9.63, 26.31], [8.06, 10.49, 26.62], [1.83, 6.2, 29.23], [2.15, 9.22, 29.07], [4.33, 0.48, 8.16], [6.49, 1.69, 7.43], [6.49, 3.07, 9.66], [4.32, 4.6, 9.82], [4.33, 0.04, 11.98], [6.49, 1.57, 11.89], [6.48, 3.06, 14.09], [4.32, 4.58, 14.09], [4.32, 0.0, 16.25], [6.48, 1.53, 16.25], [6.48, 3.06, 18.41], [4.32, 4.58, 18.41], [4.32, 0.0, 20.57], [6.48, 1.53, 20.57], [6.48, 3.06, 22.73], [4.32, 4.58, 22.73], [4.51, 0.2, 24.69], [6.6, 1.69, 24.94], [6.68, 3.27, 27.02], [4.48, 4.66, 27.27], [4.43, 10.88, 29.25], [7.15, 2.35, 29.61], [4.33, 6.59, 8.16], [6.49, 7.8, 7.43], [6.49, 9.18, 9.66], [4.32, 10.71, 9.82], [4.33, 6.15, 11.98], [6.49, 7.68, 11.89], [6.48, 9.17, 14.09], [4.32, 10.69, 14.09], [4.32, 6.11, 16.25], [6.48, 7.64, 16.25], [6.48, 9.17, 18.41], [4.32, 10.69, 18.41], [4.32, 6.11, 20.57], [6.48, 7.64, 20.57], [6.48, 9.17, 22.73], [4.32, 10.69, 22.73], [4.37, 6.06, 24.92], [6.45, 7.62, 25.01], [5.61, 8.65, 27.47], [4.14, 10.76, 26.61], [5.71, 6.19, 29.28], [8.1, 7.63, 29.02], [1.5, 6.46, 43.06], [5.81, 6.47, 43.06], [7.99, 4.92, 42.19], [5.08, 3.93, 42.18], [3.65, 6.46, 41.29], [5.1, 8.5, 41.29], [6.59, 5.92, 40.51], [6.48, 2.93, 40.51], [4.38, 4.42, 39.63], [2.93, 8.5, 39.63], [5.08, 6.98, 38.83], [2.24, 5.94, 38.83], [6.54, 4.42, 37.94], [7.98, 6.46, 37.94], [3.67, 7.98, 37.07], [3.65, 4.94, 37.07], [1.5, 6.46, 36.23], [5.82, 6.46, 36.23], [7.96, 4.94, 35.43], [5.12, 3.9, 35.44], [3.65, 6.47, 34.54], [5.1, 8.49, 34.54], [6.56, 5.96, 33.63], [6.51, 2.92, 33.67], [4.37, 4.43, 32.89], [2.96, 8.45, 32.8], [5.15, 6.92, 31.9], [2.26, 5.87, 31.88], [6.57, 4.32, 31.27], [7.94, 6.38, 31.2], [3.91, 8.13, 30.29], [3.76, 4.54, 30.28], [4.38, 10.53, 43.06], [0.05, 10.54, 43.06], [2.23, 9.0, 42.19], [7.96, 8.0, 42.18], [6.53, 10.54, 41.29], [7.98, 0.35, 41.29], [0.83, 9.99, 40.51], [0.72, 7.01, 40.51], [7.26, 8.5, 39.63], [5.81, 0.35, 39.63], [7.96, 11.06, 38.83], [5.12, 10.01, 38.83], [0.77, 8.5, 37.94], [2.22, 10.54, 37.94], [6.55, 12.06, 37.07], [6.53, 9.01, 37.07], [4.38, 10.53, 36.23], [0.06, 10.53, 36.23], [2.21, 9.02, 35.38], [7.99, 7.97, 35.38], [6.55, 10.51, 34.56], [7.98, 0.35, 34.57], [0.79, 10.0, 33.62], [0.78, 6.98, 33.61], [7.24, 8.54, 32.8], [5.82, 0.34, 32.93], [7.94, 11.13, 31.85], [5.06, 10.07, 31.85], [0.77, 8.47, 31.1], [2.21, 10.58, 31.2], [6.49, 0.03, 30.4], [6.38, 8.86, 30.26], [7.26, 2.38, 43.06], [2.93, 2.39, 43.06], [5.11, 0.85, 42.19], [2.2, 12.07, 42.18], [0.77, 2.39, 41.29], [2.22, 4.43, 41.29], [3.71, 1.84, 40.51], [3.6, 11.08, 40.51], [1.5, 0.35, 39.63], [0.05, 4.43, 39.63], [2.2, 2.91, 38.83], [8.0, 1.86, 38.83], [3.66, 0.35, 37.94], [5.1, 2.39, 37.94], [0.79, 3.91, 37.07], [0.77, 0.86, 37.07], [7.26, 2.39, 36.23], [2.94, 2.39, 36.23], [5.07, 0.88, 35.45], [2.24, 12.04, 35.43], [0.78, 2.39, 34.56], [2.21, 4.43, 34.55], [3.66, 1.86, 33.66], [3.62, 11.03, 33.64], [1.47, 0.36, 32.9], [0.08, 4.42, 32.88], [2.17, 2.96, 31.97], [8.02, 1.86, 32.0], [3.61, 0.4, 31.3], [5.06, 2.38, 31.2], [0.55, 3.78, 30.27], [0.72, 0.98, 30.41]], "largest_force_eV_per_A": 0.037}, "notes_on_the_results": {"warnings": ["The Fermi level has reached r²SCAN's own conduction band, whose carriers hold it back, so the barriers are less sure. The edges are read just behind the relaxed atoms.", "A negative barrier's size isn't reliable, since the edges were corrected after the charge had settled, and the k-mesh misses the band's extremum. It means that there is little or no barrier, and that the other is about the gap.", "The joined cell has rearranged, moving an atom of Cd in CdSe by 1.8 Å, and another search could end elsewhere.", "The crystals have begun to react or mix, and the values include that. These atoms have lost at least half of their shortest bonds to their own crystal, and are bonded to the other: 2 Se of CdSe (from Cd to V)."]}, "run_times": ["structure search with the learned potential PET-MAD and D3 (184 atoms): 422 s on 16 vCPUs (AMD EPYC).", "r²SCAN+rVV10 potentials and edges of a bulk crystal in our DFT code (2 atoms): 6 s on 16 vCPUs (Intel Xeon).", "HSE06 band edges of a bulk crystal in our DFT code (2 atoms): 11 s on 16 vCPUs (Intel Xeon).", "r²SCAN+rVV10 relaxation of a slab in our DFT code, 5 runs (88 to 184 atoms): 107 to 2,227 s each on 16 vCPUs (AMD EPYC, Intel Xeon).", "r²SCAN+rVV10 single point of a slab in our DFT code, 2 runs (184 atoms): 503 to 651 s each on 60 vCPUs (Intel Xeon).", "r²SCAN+rVV10 single point of a slab in our DFT code, 3 runs (88 to 96 atoms): 221 to 305 s each on 16 vCPUs (Intel Xeon)."]}